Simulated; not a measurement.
{"formula": "Zr3SnO4F6", "space_group": "Fm-3m", "property": "orbital make-up of the electronic states", "method": {"name": "r²SCAN, with Löwdin's projections of the states", "program": "our DFT code", "known_error": "In our tests on 61 crystals, our DFT code and VASP agreed within 0.05 eV on a centre and 1 point on a share nine times in ten, but another choice of orbitals often changes a share by 10 to 60% of itself, and typically moves a centre by 0.1 eV, or by 0.3 for an early metal's d and 0.7 for a metal's p."}, "notes": ["Our DFT code projects the states on free atoms' orbitals, made orthogonal by Löwdin's method, and our own script averages over energy, so counts and shares are approximate.", "A shell's centre is the mean energy of the middle 80% of its filled states, over all its element's atoms, and its marks are the means around their 10% and 90% points. Its count includes its share of the bonds, so a formally empty shell has one too.", "What a shell has below the lowest energy that is counted, as in the 2s bands of N, O and F, is left out, so its count can be short.", "Energies are from the valence-band top, and states are counted down to −12 eV, or −17 for Sn 5s. A shell may have gaps between its marks, so its centre is a mean and needn't be a level. Weight in a distant band can pull a mark far out, and the centre too.", "The shares of the highest filled and the lowest empty state are means over any states that are degenerate with them. Those within 0.3 eV can differ, since a flatter band nearby can outweigh that state.", "The rest of the states lies in shells that aren't named, such as most elements' outer s, or in no orbital, as between the atoms. Most metals' empty p shells aren't projected on, so their neighbours' counts and shares take in part of that weight.", "These states are calculated without spin–orbit coupling, which would split Sn 5p.", "The remaining notes are on the crystal's structure and ground state.", "The gap in r²SCAN is typically 20 to 30% too narrow, by our tests."], "values": {"filled_shells": {"Zr 4d": {"electrons_per_atom": 1.6, "centre_eV": -5.36, "lower_mark_eV": -6.9, "upper_mark_eV": -2.9}, "Sn 5s": {"electrons_per_atom": 1.9, "centre_eV": -4.4, "lower_mark_eV": -7.5, "upper_mark_eV": -0.8}, "Sn 5p": {"electrons_per_atom": 0.7, "centre_eV": -4.71, "lower_mark_eV": -6.6, "upper_mark_eV": -2.6}, "O 2p": {"electrons_per_atom": 4.9, "centre_eV": -3.62, "lower_mark_eV": -5.9, "upper_mark_eV": -2.2}, "F 2p": {"electrons_per_atom": 5.6, "centre_eV": -5.12, "lower_mark_eV": -6.7, "upper_mark_eV": -3.6}}, "shares_within_0.3_eV_of_the_valence_band_top_percent": {"O 2p": 66, "Sn 5s": 29, "Zr 4d": 1, "F 2p": 1, "the rest": 2}, "shares_within_0.3_eV_of_the_conduction_band_bottom_percent": {"Zr 4d": 52, "Sn 5p": 32, "O 2p": 9, "F 2p": 1, "the rest": 4}, "shares_of_the_highest_filled_state_percent": {"O 2p": 68, "Sn 5s": 29, "F 2p": 1, "the rest": 1}, "shares_of_the_lowest_empty_state_percent": {"Zr 4d": 50, "Sn 5p": 37, "O 2p": 8, "the rest": 4}}, "structure": {"cell": {"a": 10.917}, "sites": [["Zr", "24e", 0.2764, 0, 0], ["Sn", "8c", 0.25, 0.25, 0.25], ["O", "32f", 0.3831, 0.3831, 0.3831], ["F", "48h", 0, 0.1639, 0.1639]], "relaxed_in": "r²SCAN", "starting_structure": "a guess, made by putting other elements into another crystal's structure, and relaxing or resizing it with learned potentials"}, "ground_state": {"method": "r²SCAN", "program": "our DFT code", "energy_above_hull_meV_per_atom": 0, "magnetic_order": "none"}, "run_times": {"this_property": ["Our DFT code, r²SCAN single point with density of states (28 atoms, 4×4×4 k-mesh, 9×9×9 k-mesh for the density of states): 19 s on 16 vCPUs (AMD EPYC)."]}}